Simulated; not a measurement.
{"solid": "TiBr2", "about": "A crystal that was tested as a rival to conductors in their atomic layer deposition. It may be unstable, or no solid at these temperatures. It was relaxed from a database's structure, with no shaking. No other forms were searched, so this needn't be the lowest or the usual one.", "method": "Plane-wave PAW DFT, with no Hubbard U or spin–orbit coupling. rev-vdW-DF2 made the structures, and the other functionals are single points on those. Each energy had a search for lower electronic states, and is extrapolated to no smearing. optB88-vdW is close kin to rev-vdW-DF2, so their agreement shows little, and RPBE has no dispersion, which leaves layered and molecular crystals strained or unbound. Every functional's thermal terms come from rev-vdW-DF2's harmonic phonons (by phonopy), at a fixed volume, with no electronic, magnetic or configurational entropy. Melting, sublimation and other changes of phase are ignored.", "lab_check": "This sort of solid hasn't been checked against measurements here.", "formation_in_eV_an_atom": {"from": "solid Ti and Br₂ as an ideal gas at 1 bar", "static_energy": {"rev-vdW-DF2": -1.288, "r²SCAN+rVV10": -1.493, "optB88-vdW": -1.35, "RPBE": -0.962}, "agreement_on_that": "The methods agree on the sign, and range over 0.53 eV an atom, or 42% of their mean.", "enthalpy_at_298_K": {"rev-vdW-DF2": -1.274, "r²SCAN+rVV10": -1.479, "optB88-vdW": -1.337, "RPBE": -0.949}, "free_energy_at_200_°C": {"rev-vdW-DF2": -1.006, "r²SCAN+rVV10": -1.211, "optB88-vdW": -1.069, "RPBE": -0.68}, "free_energy_at_300_°C": {"rev-vdW-DF2": -0.951, "r²SCAN+rVV10": -1.156, "optB88-vdW": -1.014, "RPBE": -0.626}, "free_energy_at_400_°C": {"rev-vdW-DF2": -0.897, "r²SCAN+rVV10": -1.102, "optB88-vdW": -0.96, "RPBE": -0.572}}, "in_rev-vdW-DF2": {"space_group": "P-3m1 (164)", "volume_in_Å³_an_atom": 23.35, "shortest_distances_in_Å": {"Br–Ti": 2.622}, "structure": {"cell": {"a_Å": 3.485, "b_Å": 3.485, "c_Å": 6.66, "alpha": 90.0, "beta": 90.0, "gamma": 120.0}, "fractional_positions": "Ti 0.0000 0.0000 0.0000; Br 0.3333 0.6667 0.2524; Br 0.6667 0.3333 0.7476"}, "phonons": {"atoms_in_the_supercell": 24, "highest_in_cm⁻¹_with_no_LO–TO_splitting": 301, "zero_point_energy_in_eV_an_atom": 0.028, "entropy_at_298_K_in_J/K_a_mole_of_formula_units": 111.1}}, "moments_in_μB": {"rev-vdW-DF2": {"largest_on_an_atom": 0.18, "net_a_formula_unit": 0.2}, "r²SCAN+rVV10": {"largest_on_an_atom": 1.71, "net_a_formula_unit": 2.0}, "optB88-vdW": {"largest_on_an_atom": 0.19, "net_a_formula_unit": 0.21}, "RPBE": {"largest_on_an_atom": 1.16, "net_a_formula_unit": 1.35}}, "doubts": ["Only collinear magnetic orders that fit this cell were searched. Without a U these functionals describe such a salt's open d shells poorly.", "Some of these results are doubtful; see the notes after them."], "notes_on_the_results": {"doubts": ["8.6% of its modes are imaginary, down to 186i cm⁻¹, so either this structure would distort or the supercell or its k-mesh is too small. They count as 50 cm⁻¹, which makes its entropy doubtful."]}, "run_times": ["rev-vdW-DF2 relaxation of a crystal (3 atoms): 5 s on 16 vCPUs (AMD EPYC).", "rev-vdW-DF2 single point, with a search for lower electronic states (3 atoms): 13 s on 16 vCPUs (AMD EPYC).", "r²SCAN+rVV10 single point, with a search for lower electronic states (3 atoms): 6 s on 16 vCPUs (AMD EPYC).", "optB88-vdW single point, with a search for lower electronic states (3 atoms): 10 s on 16 vCPUs (AMD EPYC).", "RPBE single point, with a search for lower electronic states (3 atoms): 7 s on 16 vCPUs (AMD EPYC).", "rev-vdW-DF2 forces for phonopy's finite displacements, in the DFT code (24 atoms): 44 s on 16 vCPUs (AMD EPYC)."]}